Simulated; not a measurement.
{"formula": "WPd6Cu", "space_group": "P4/mmm", "property": "orbital make-up of the electronic states", "method": {"name": "r²SCAN, with Löwdin's projections of the states", "program": "our DFT code", "known_error": "In our tests on 61 crystals, our DFT code and VASP agreed within 0.05 eV on a centre and 1 point on a share nine times in ten, but another choice of orbitals often changes a share by 10 to 60% of itself, and typically moves a centre by 0.1 eV, or by 0.3 for an early metal's d and 0.7 for a metal's p."}, "notes": ["Our DFT code projects the states on free atoms' orbitals, made orthogonal by Löwdin's method, and our own script averages over energy, so counts and shares are approximate.", "A shell's centre is the mean energy of the middle 80% of its filled states, over all its element's atoms, and its marks are the means around their 10% and 90% points. Its count includes its share of the bonds, so a formally empty shell has one too.", "Energies are from the Fermi level, and states are counted down to −12 eV, or −17 for W 5d. A shell may have gaps between its marks, so its centre is a mean and needn't be a level. Weight in a distant band can pull a mark far out, and the centre too.", "Densities of states are of both spins, and are converged to about 5%, except beside narrow peaks and in dips. Those at the Fermi level are averaged over about 0.1 eV, so beside a steep edge they take in its tail.", "The rest of the states lies in shells that aren't named, such as most elements' outer s, or in no orbital, as between the atoms. Most metals' empty p shells aren't projected on, so their neighbours' counts and shares take in part of that weight.", "These states are calculated without spin–orbit coupling, which would split W 5d."], "caution": "The crystal's structure or ground state is in some doubt; see the notes after the results.", "structure": {"cell": {"a": 5.506, "c": 3.825}, "sites": [["W", "1a", 0, 0, 0], ["Pd", "2f", 0, 0.5, 0], ["Pd", "4k", 0.2457, 0.2457, 0.5], ["Cu", "1c", 0.5, 0.5, 0]], "relaxed_in": "r²SCAN", "starting_structure": "a guess, made by putting other elements into another crystal's structure, and relaxing or resizing it with learned potentials"}, "values": {"filled_shells": {"W 5d": {"electrons_per_atom": 4.6, "centre_eV": -3.44, "lower_mark_eV": -5.5, "upper_mark_eV": -0.6}, "Pd 4d": {"electrons_per_atom": 9.3, "centre_eV": -3.1, "lower_mark_eV": -5.2, "upper_mark_eV": -0.9}, "Cu 3d": {"electrons_per_atom": 9.8, "centre_eV": -1.88, "lower_mark_eV": -3.4, "upper_mark_eV": -0.9}}, "states_at_the_fermi_level_per_eV_per_atom": 0.42, "mean_states_per_eV_per_atom_in_ranges_from_the_fermi_level": {"−1.5 to 0 eV": 1.34, "−0.3 to 0 eV": 0.77, "0 to 0.3 eV": 0.27, "0 to 1.5 eV": 0.63}, "shares_at_the_fermi_level_percent": {"Pd 4d": 57, "W 5d": 19, "Cu 3d": 8, "the rest": 16}, "states_at_the_fermi_level_per_eV_per_atom_of_its_element": {"W 5d": 0.62, "Pd 4d": 0.32, "Cu 3d": 0.28}}, "ground_state": {"method": "r²SCAN", "program": "our DFT code", "energy_above_hull_meV_per_atom": 1, "magnetic_order": "none"}, "notes_on_the_results": {"notes": ["Within 1.5 eV of the Fermi level the density of states, per eV and atom and averaged over about 0.1 eV, is highest (2.03) at −1.35 eV. Within 1.5 eV of the Fermi level it is lowest (0.24) at +0.45 eV.", "The remaining notes are on the crystal's structure and ground state.", "Learned potentials relaxed some other structures of this formula and put them higher, and DFT didn't calculate them, so one may still be lower."]}, "run_times": {"this_property": ["Our DFT code, r²SCAN single point with density of states (8 atoms, 441 k-points, 2,448-point k-mesh for the density of states): 56 s on 4 vCPUs (AMD EPYC)."]}}